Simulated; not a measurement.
{"material": "I-42m Zr₃GeO₈(001) on P4₂/nmc HfO₂(001)", "family": "junctions of semiconductors and insulators", "design": {"substrate": "HfO2 P4_2/nmc", "film": "Zr3GeO8", "fit": 1}, "method": "One abrupt interface between two stoichiometric slabs in vacuum, at 0 K, with the film strained to the substrate. Indices are on the axes of each space group's standard setting. Each crystal was relaxed beforehand in r²SCAN+rVV10 in VASP. The learned potential PET-MAD ranked its faces and endings, and with D3 chose the arrangement, and but for magnetic metals and some other magnets set the film's thinning and inner displacements and each slab's far face, which DFT holds as they are. r²SCAN+rVV10 in our DFT code (PAW, 480 eV, dipole correction) relaxed up to 6 Å on each side of the interface, and the same atoms of each slab alone, for up to three pairs of endings. The values are those of the pair with the highest work of separation less the cost of its two cuts, which is the potential's less what the bare slabs gain in DFT. Band edges are those of the unstrained bulk crystals in HSE06, plus any spin–orbit shift from r²SCAN in VASP, lined up by the atoms' potentials in each slab's middle, and followed to the interface along any field there.", "check_against_measurements": {"summary": "The valence offsets were compared with published measurements on 103 pairs, whatever face was measured, and the conduction offsets on 40, many of them derived from measured gaps. They were 0.91 and 0.93 eV off (root mean square). Half of the valence offsets were within 0.38 eV, but 19 missed by over 1 eV, and the worst by 3.9 eV. Sorted afterwards, those with a face that is said to be made neutral by a partly filled plane, or with a warning of a field, did no better than predicting no change, and those with a gap of over 6 eV were about 1.2 eV off. The work and the dipole are unchecked. About a fifth of the library was added after this comparison: most of its magnets, ordered alloys and semimetals, every crystal of over 24 atoms, and those with Pr, Nd or a noble gas.", "properties": {"valence offset": {"bar": "missed, with a mean error in a change of 0.92 eV, against a bar of 0.35 and 1.76 for predicting no change", "least_change_taken_as_resolved": "0.95 eV"}, "conduction offset": {"bar": "missed, with a mean error in a change of 0.70 eV, against a bar of 0.35 and 1.42 for predicting no change", "least_change_taken_as_resolved": "0.95 eV"}}}, "known_limit": "Our DFT code often warns that a k-mesh, which is shifted off Γ, lacks the crystal's symmetry. For 107 bulk crystals with that warning, the HSE06 gaps were within 0.1 eV of VASP's. Its effect on the slabs is untested.", "warnings": ["Nothing tests how far the two crystals would react in time, or whether this interface could be grown. Other faces, endings or oxygen contents can give very different values."], "substrate": {"formula": "HfO2", "space_group": "P4_2/nmc", "lattice_lengths_A": [3.564, 3.564, 5.152], "face": "(001)", "cells_in_the_ending": 1, "outer_planes_before_relaxing": "O, Hf at 1.0 Å, O at 2.1 Å, O at 2.6 Å", "on_the_relaxed_bare_face": "each element's outermost atom lies at a depth of 0.0 Å for O and 0.9 Å for Hf", "hse06_gap_eV": 6.3, "r2scan_rvv10_gap_without_spin_orbit_coupling_eV": 5.16, "spin_orbit_coupling_included": true, "bare_ionisation_energy_eV": 9.08, "bare_electron_affinity_eV": 2.77}, "film": {"formula": "Zr3GeO8", "space_group": "I-42m", "lattice_lengths_A": [5.009, 5.009, 10.454], "face": "(001)", "cells_in_the_ending": 1, "outer_planes_before_relaxing": "O₂, ZrGe at 0.9 Å, O₂ at 1.9 Å, O₂ at 2.6 Å", "on_the_relaxed_bare_face": "each element's outermost atom lies at a depth of 0.0 Å for O, 0.7 Å for Ge and 0.9 Å for Zr", "note": "The lattice lengths are the unstrained crystal's, and the bare levels the strained film's.", "hse06_gap_eV": 5.72, "r2scan_rvv10_gap_without_spin_orbit_coupling_eV": 4.58, "spin_orbit_coupling_included": true, "bare_ionisation_energy_eV": 8.65, "bare_electron_affinity_eV": 2.93}, "fit": "1 cell of Zr₃GeO₈(001) on 2 of HfO₂(001), with [100] along [110], in 25.4 Å² and 90 atoms; the film is strained by +0.6% and +0.6% in the plane and −0.2% along its normal", "values": {"valence_offset_eV": 0.0, "conduction_offset_eV": -0.59, "work_of_separation_J_per_m2": 3.36, "shortest_distance_across_A": 2.13, "interface_dipole_eV": -0.43, "alignment": "between types I and II, as the two valence edges are nearly level"}, "standard_errors": {"work_of_separation_J_per_m2": 0.01, "valence_offset_eV": 0.02, "conduction_offset_eV": 0.02, "interface_dipole_eV": 0.06, "shortest_distance_across_A": 0.11}, "definitions": {"valence_offset_eV": "The film's valence edge less the substrate's.", "conduction_offset_eV": "The film's conduction edge less the substrate's.", "work_of_separation_J_per_m2": "The energy to part the interface into two relaxed slabs, with the film still strained.", "shortest_distance_across_A": "The shortest distance between an atom of the substrate and one of the film.", "interface_dipole_eV": "How far joining raises the film's levels against the substrate's, from where a common vacuum level puts them.", "standard_errors": "Rough allowances for tied endings, a field in a slab, charge in r²SCAN's bands or a semimetal's gap on the k-mesh. They aren't statistical, and leave out the method's own error."}, "search": ["the learned potential PET-MAD, with D3's dispersion, relaxed 32 placings of 2 pairs of endings, and has a work of separation of 3.28 J/m² for this one", "HfO₂ ends, before relaxing and in one cell of its face, in O, Hf at 1.0 Å, O at 2.1 Å, O at 2.6 Å", "Zr₃GeO₈ ends, before relaxing and in one cell of its face, in O₂, ZrGe at 0.9 Å, O₂ at 1.9 Å, O₂ at 2.6 Å"], "other_endings": ["in the same DFT with Zr₃GeO₈ ending in O₂, Zr₂ at 1.0 Å, O₂ at 1.9 Å, O₂ at 2.6 Å, which ranks 0.02 J/m² behind: valence offset −0.05 eV, conduction offset −0.64 eV, dipole −0.31 eV and work of separation 3.34 J/m², with a bare ionisation energy of 8.82 eV for Zr₃GeO₈ and O–Hf nearest across (its joined cell's furthest atom, of O, moved 0.39 Å)", "another pair of endings ties with the first, in this ranking or in the potential's alone, so its values could have come first"], "bonding": "shortest distance across 2.13 Å (Zr–O, the film's atom first); contacts within 1.17 times their covalent radii and 0.7 Å of both atoms' shortest: Zr–O 7.9 per nm² at 2.13 Å, O–Hf 15.7 per nm² at 2.40–2.42 Å", "structure": {"cell_A": [[3.564, 3.564, 0.0], [-3.564, 3.564, 0.0], [0.0, 0.0, 51.84]], "symbols": "O Hf O O Hf O O Hf O O Hf O O Hf O O Hf O O Hf O O Hf O O Hf O O Hf O O Hf O O Hf O O Hf O O Hf O O O Zr Zr O O O O Zr Ge O O O O Zr Zr O O O O Zr Ge O O O O Zr Zr O O O O Zr Ge O O O O Zr Zr O O O O Zr Ge O O", "substrate_atoms": 42, "positions_from_the_learned_potential_A": [[-1.81, 3.57, 6.78], [1.76, 1.79, 7.73], [-0.02, 1.79, 8.66], [-1.8, 3.57, 9.39], [3.54, 3.56, 10.37], [-0.0, 1.78, 11.36], [-1.78, 3.56, 11.96], [1.78, 1.78, 12.98], [0.0, 1.78, 14.01], [-1.78, 3.56, 14.51], [0.0, 0.0, 15.55], [0.0, 1.78, 16.59], [-1.78, 3.56, 17.09], [1.78, 1.78, 18.13], [-0.0, 1.77, 19.15], [-1.77, 3.56, 19.69], [-0.0, 7.11, 20.71], [0.01, 1.75, 21.74], [-1.78, 3.54, 22.28], [-1.77, 5.32, 23.31], [0.01, 2.13, 24.26], [1.76, 3.57, 6.78], [1.76, 5.35, 7.73], [-0.02, 5.36, 8.66], [1.76, 3.57, 9.39], [-0.02, 3.56, 10.37], [-0.0, 5.35, 11.36], [1.78, 3.56, 11.96], [-1.78, 1.78, 12.98], [-0.0, 5.35, 14.01], [1.78, 3.56, 14.51], [0.0, 3.56, 15.55], [-0.0, 5.35, 16.59], [1.78, 3.56, 17.09], [-1.78, 1.78, 18.13], [0.0, 5.36, 19.15], [1.77, 3.56, 19.69], [-0.0, 3.54, 20.74], [0.01, 5.34, 21.74], [1.81, 3.54, 22.29], [1.79, 5.33, 23.31], [0.01, 4.94, 24.26], [0.03, 5.18, 45.06], [0.03, 1.85, 45.06], [1.81, 5.3, 44.1], [-1.75, 5.3, 44.11], [2.17, 3.51, 43.22], [-2.12, 3.52, 43.22], [0.02, 5.04, 42.39], [0.02, 1.99, 42.4], [0.02, 7.08, 41.51], [0.02, 3.51, 41.49], [-1.51, 3.52, 40.58], [1.55, 3.51, 40.58], [0.02, 1.35, 39.84], [0.02, 5.68, 39.84], [-1.76, 5.3, 38.89], [1.8, 5.3, 38.89], [-1.38, 3.51, 37.94], [1.42, 3.52, 37.94], [0.03, 1.47, 37.22], [0.01, 5.56, 37.22], [0.02, 3.52, 36.28], [0.02, 7.08, 36.29], [2.07, 3.52, 35.35], [-2.03, 3.5, 35.35], [0.02, 4.91, 34.62], [0.02, 2.12, 34.63], [1.8, 5.3, 33.68], [-1.76, 5.3, 33.68], [2.19, 3.51, 32.73], [-2.15, 3.52, 32.73], [0.03, 5.03, 32.01], [0.01, 2.0, 32.01], [0.02, 7.08, 31.07], [0.02, 3.52, 31.07], [-1.49, 3.52, 30.13], [1.54, 3.51, 30.13], [0.02, 1.35, 29.41], [0.02, 5.69, 29.42], [-1.76, 5.31, 28.48], [1.8, 5.31, 28.47], [-1.39, 3.53, 27.51], [1.41, 3.53, 27.51], [0.01, 1.48, 26.81], [0.01, 5.59, 26.81], [0.01, 3.53, 25.88], [0.01, 7.1, 25.88], [2.09, 3.53, 24.9], [-2.07, 3.53, 24.9]], "relaxed_positions_A": [[-1.81, 3.57, 6.78], [1.76, 1.79, 7.73], [-0.02, 1.79, 8.66], [-1.8, 3.57, 9.39], [3.54, 3.56, 10.37], [-0.0, 1.78, 11.36], [-1.78, 3.56, 11.96], [1.78, 1.78, 12.98], [0.0, 1.78, 14.01], [-1.78, 3.56, 14.51], [0.0, 0.0, 15.55], [0.0, 1.78, 16.59], [-1.78, 3.56, 17.09], [1.78, 1.78, 18.13], [-0.0, 1.77, 19.16], [-1.77, 3.56, 19.69], [0.0, 7.11, 20.7], [0.01, 1.75, 21.74], [-1.78, 3.54, 22.28], [-1.77, 5.33, 23.3], [0.01, 2.13, 24.26], [1.76, 3.57, 6.78], [1.76, 5.35, 7.73], [-0.02, 5.36, 8.66], [1.76, 3.57, 9.39], [-0.02, 3.56, 10.37], [-0.0, 5.35, 11.36], [1.78, 3.56, 11.96], [-1.78, 1.78, 12.98], [0.0, 5.35, 14.01], [1.78, 3.56, 14.51], [0.0, 3.56, 15.55], [0.0, 5.35, 16.59], [1.78, 3.56, 17.09], [-1.78, 1.78, 18.13], [0.0, 5.36, 19.16], [1.77, 3.56, 19.69], [0.0, 3.54, 20.73], [0.01, 5.34, 21.75], [1.81, 3.54, 22.28], [1.79, 5.33, 23.3], [0.01, 4.94, 24.26], [0.03, 5.18, 45.05], [0.03, 1.86, 45.05], [1.81, 5.3, 44.1], [-1.75, 5.3, 44.1], [2.16, 3.52, 43.22], [-2.12, 3.52, 43.22], [0.02, 5.05, 42.39], [0.02, 1.99, 42.39], [0.02, 7.08, 41.51], [0.02, 3.52, 41.48], [-1.51, 3.52, 40.57], [1.55, 3.51, 40.57], [0.02, 1.35, 39.83], [0.02, 5.69, 39.83], [-1.76, 5.3, 38.89], [1.8, 5.3, 38.88], [-1.38, 3.52, 37.94], [1.41, 3.52, 37.94], [0.03, 1.47, 37.21], [0.0, 5.57, 37.21], [0.02, 3.52, 36.28], [0.02, 7.09, 36.28], [2.07, 3.53, 35.34], [-2.03, 3.51, 35.34], [0.02, 4.92, 34.62], [0.02, 2.12, 34.62], [1.8, 5.3, 33.67], [-1.76, 5.3, 33.67], [2.18, 3.52, 32.72], [-2.15, 3.52, 32.72], [0.03, 5.04, 32.0], [0.0, 2.0, 32.0], [0.02, 7.09, 31.06], [0.02, 3.52, 31.06], [-1.5, 3.53, 30.13], [1.53, 3.51, 30.13], [0.02, 1.36, 29.41], [0.02, 5.69, 29.41], [-1.77, 5.32, 28.46], [1.8, 5.32, 28.46], [-1.39, 3.53, 27.51], [1.41, 3.53, 27.51], [0.01, 1.48, 26.81], [0.01, 5.59, 26.81], [0.01, 3.54, 25.86], [0.01, 7.1, 25.87], [2.08, 3.54, 24.9], [-2.06, 3.53, 24.9]], "largest_force_eV_per_A": 0.025}, "run_times": ["structure search with the learned potential PET-MAD and D3 (90 atoms): 185 s on 16 vCPUs (AMD EPYC).", "r²SCAN+rVV10 potentials and edges of a bulk crystal in our DFT code, 2 runs (6 to 12 atoms): 4 to 9 s each on 16 vCPUs (AMD EPYC, Intel Xeon).", "HSE06 band edges of a bulk crystal in our DFT code, 2 runs (6 to 12 atoms): 7 to 13 s each on 16 vCPUs (AMD EPYC).", "r²SCAN+rVV10 relaxation of a slab in our DFT code, 5 runs (42 to 90 atoms): 51 to 371 s each on 16 vCPUs (AMD EPYC, Intel Xeon).", "r²SCAN+rVV10 single point of a slab in our DFT code, 5 runs (42 to 90 atoms): 23 to 81 s each on 16 vCPUs (AMD EPYC)."]}